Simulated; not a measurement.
{"material": "P2₁3 RhSi(100) on R-3m AgScO₂(01-12)", "family": "metals on semiconductors and insulators", "design": {"substrate": "AgScO2", "film": "RhSi", "fit": 1}, "method": "One abrupt interface between two stoichiometric slabs in vacuum, at 0 K, with the film strained to the substrate. Indices are on the axes of each space group's standard setting. Each crystal was relaxed beforehand in r²SCAN+rVV10 in VASP. The learned potential PET-MAD ranked its faces and endings, and with D3 chose the arrangement, and but for magnetic metals and some other magnets set the film's thinning and inner displacements and each slab's far face, which DFT holds as they are. r²SCAN+rVV10 in our DFT code (PAW, 480 eV, dipole correction) relaxed up to 6 Å on each side of the interface, and the same atoms of each slab alone, for up to three pairs of endings. The values are those of the pair with the highest work of separation less the cost of its two cuts, which is the potential's less what the bare slabs gain in DFT. Band edges are those of the unstrained bulk crystals in HSE06, plus any spin–orbit shift from r²SCAN in VASP, lined up by the atoms' potentials in each slab's middle, and followed to the interface along any field there.", "check_against_measurements": {"summary": "The barriers were compared with published measurements on 249 pairs, whatever face was measured and with a pair's two barriers related by its measured gap, and were 0.45 eV off for electrons and 0.53 for holes (root mean square), with the largest misses on wide gaps. Their differences between two substrates under one metal beat predicting none, though for electrons only narrowly without the gaps of over 5 eV, but those between two metals on one substrate didn't: they were 0.44 eV off against 0.38, though 70% of those measured at 0.2 eV or more had the right sign. The works were compared with those of 62 pairs, mostly from liquid drops on ceramics or glass and then raised by 28% (the median by which the solid metals' calculated surface energies exceed their liquids' measured surface tensions), and were 0.76 J/m² too high on average, most of all on nitrides, SiC and diamond, and their differences were worse than predicting none (1.04 against 0.54 J/m²). The dipole is unchecked. Where two metals' barriers were calculated to differ by 0.65 eV or more, the measured difference was typically a third of that, so a ranking of metals is the calculation's, and may not hold in real contacts. The 25 electron barriers that were calculated at 0.6 eV or less, with 1.5 eV or more for holes, were 0.5 eV too low on average. About a fifth of the library was added after this comparison: most of its magnets, ordered alloys and semimetals, every crystal of over 24 atoms, and those with Pr, Nd or a noble gas. Eleven electron barriers with those metals, seven of them Cr's, were then 0.77 eV off, or 0.43 without Cr on BN, which was 2.2 eV too low. Three more were stopped unfinished.", "properties": {"electron barrier": {"bar": "missed, with an error in a change of substrate of 0.63 eV, against a bar of 0.40 and 1.31 for predicting no change", "least_change_taken_as_resolved": "0.65 eV"}, "hole barrier": {"bar": "missed, with an error in a change of substrate of 0.80 eV, against a bar of 0.40 and 1.71 for predicting no change", "least_change_taken_as_resolved": "0.8 eV"}}, "failed": {"a barrier's change between two metals on one substrate": "an error of 0.44 eV, against a bar of 0.40 and 0.38 for predicting no change", "work of separation": "an error in a change of 1.04 J/m², against a bar of 0.45 and 0.54 for predicting no change"}}, "known_limit": "Against measurements of liquid metals on crystals with a gap, this method's works of separation did worse than predicting no change. They are those of ideal, clean faces, and can be many times the measured ones, above all on diamond, SiC and nitrides. Our DFT code often warns that a k-mesh, which is shifted off Γ, lacks the crystal's symmetry. For 107 bulk crystals with that warning, the HSE06 gaps were within 0.1 eV of VASP's. Its effect on the slabs is untested.", "warnings": ["Nothing tests how far the two crystals would react in time, or whether this interface could be grown. Other faces, endings or oxygen contents can give very different values."], "substrate": {"formula": "AgScO2", "space_group": "R-3m", "lattice_lengths_A": [3.199, 3.199, 18.572], "face": "(01-12)", "cells_in_the_ending": 1, "outer_planes_before_relaxing": "O, AgSc at 0.6 Å, O at 1.2 Å, O at 2.7 Å", "on_the_relaxed_bare_face": "each element's outermost atom lies at a depth of 0.0 Å for O, 0.6 Å for Sc and 0.6 Å for Ag", "hse06_gap_eV": 3.52, "r2scan_rvv10_gap_without_spin_orbit_coupling_eV": 2.52, "spin_orbit_coupling_included": true, "bare_ionisation_energy_eV": 6.1, "bare_electron_affinity_eV": 2.58}, "film": {"formula": "RhSi", "space_group": "P2_13", "lattice_lengths_A": [4.678, 4.678, 4.678], "face": "(100)", "cells_in_the_ending": 1, "outer_planes_before_relaxing": "RhSi, RhSi at 0.9 Å, RhSi at 2.3 Å", "on_the_relaxed_bare_face": "each element's outermost atom lies at a depth of 0.0 Å for Rh and 0.0 Å for Si", "note": "The lattice lengths are the unstrained crystal's, and the bare levels the strained film's.", "bare_work_function_eV": 4.59}, "fit": "2 cells of RhSi(100) on 2 of AgScO₂(01-12), with [01-1] along [2-1-10], in 41.3 Å² and 96 atoms; the film is strained by −2.3% and −3.3% in the plane and +4.3% along its normal", "values": {"electron_barrier_eV": 1.14, "hole_barrier_eV": 2.38, "work_of_separation_J_per_m2": 1.61, "shortest_distance_across_A": 1.74, "interface_dipole_eV": 0.87}, "standard_errors": {}, "definitions": {"electron_barrier_eV": "The substrate's conduction edge less the Fermi level.", "hole_barrier_eV": "The Fermi level less the substrate's valence edge.", "work_of_separation_J_per_m2": "The energy to part the interface into two relaxed slabs, with the film still strained.", "shortest_distance_across_A": "The shortest distance between an atom of the substrate and one of the film.", "interface_dipole_eV": "How far joining raises the film's levels against the substrate's, from where a common vacuum level puts them."}, "search": ["the learned potential PET-MAD, with D3's dispersion, relaxed 32 placings, and has a work of separation of 1.91 J/m² for this one", "AgScO₂ ends, before relaxing and in one cell of its face, in O, AgSc at 0.6 Å, O at 1.2 Å, O at 2.7 Å", "RhSi ends, before relaxing and in one cell of its face, in RhSi, RhSi at 0.9 Å, RhSi at 2.3 Å", "RhSi is chiral, and the search may have laid it in either hand"], "other_endings": [], "bonding": "shortest distance across 1.74 Å (Si–O, the film's atom first); contacts within 1.17 times their covalent radii and 0.7 Å of both atoms' shortest: Si–O 2.4 per nm² at 1.74 Å, Rh–O 2.4 per nm² at 2.23 Å, Si–Ag 4.8 per nm² at 2.47–2.80 Å, Rh–Ag 7.3 per nm² at 2.82–2.93 Å, Rh–Sc 4.8 per nm² at 2.86–3.46 Å, Si–Sc 2.4 per nm² at 3.14 Å", "structure": {"cell_A": [[6.399, 0.0, 0.0], [0.0, 6.46, 0.0], [0.0, 0.0, 43.2]], "symbols": "O Ag Sc O O Ag Sc O O Ag Sc O O Ag Sc O O Ag Sc O O Ag Sc O O Ag Sc O O Ag Sc O O Ag Sc O O Ag Sc O O Ag Sc O O Ag Sc O O Ag Sc O O Ag Sc O Rh Si Si Rh Rh Si Si Rh Rh Si Si Rh Rh Si Si Rh Rh Si Si Rh Rh Si Si Rh Rh Si Si Rh Rh Si Si Rh Rh Si Si Rh Rh Si Si Rh", "substrate_atoms": 56, "positions_from_the_learned_potential_A": [[3.2, 3.62, 6.98], [3.2, 1.65, 7.56], [1.6, 4.68, 7.57], [3.2, 6.08, 8.0], [1.6, 4.47, 9.58], [1.6, 2.49, 10.16], [3.2, 5.76, 10.09], [1.6, 0.5, 10.7], [3.2, 5.27, 12.16], [3.2, 3.29, 12.75], [1.6, 0.06, 12.75], [3.2, 1.31, 13.34], [1.6, 6.06, 14.81], [1.6, 4.08, 15.4], [3.2, 0.85, 15.4], [1.6, 2.1, 15.99], [0.0, 0.4, 17.47], [3.2, 4.88, 18.06], [1.6, 1.65, 18.06], [3.2, 2.9, 18.65], [1.6, 1.23, 20.14], [1.61, 5.69, 20.66], [3.2, 2.48, 20.69], [1.6, 3.72, 21.28], [6.4, 2.01, 22.76], [6.07, 0.21, 24.16], [1.54, 3.25, 23.26], [3.15, 4.55, 24.0], [6.4, 3.62, 6.98], [6.4, 1.65, 7.56], [4.8, 4.68, 7.57], [0.0, 6.08, 8.0], [4.8, 4.47, 9.58], [4.8, 2.49, 10.16], [6.4, 5.76, 10.09], [4.8, 0.5, 10.7], [6.4, 5.27, 12.16], [6.4, 3.29, 12.75], [4.8, 0.06, 12.75], [6.4, 1.31, 13.34], [4.8, 6.06, 14.81], [4.8, 4.08, 15.4], [6.4, 0.85, 15.4], [4.8, 2.1, 15.99], [3.2, 0.4, 17.47], [6.4, 4.88, 18.06], [4.8, 1.65, 18.06], [6.4, 2.9, 18.65], [4.79, 1.22, 20.14], [4.8, 5.68, 20.68], [6.39, 2.43, 20.7], [4.8, 3.72, 21.34], [3.21, 2.1, 22.77], [3.22, 0.07, 23.15], [4.86, 3.28, 23.35], [0.03, 4.53, 23.75], [1.08, 0.21, 36.21], [5.31, 5.65, 36.22], [5.88, 1.78, 35.53], [0.51, 4.01, 35.34], [1.44, 1.78, 33.87], [0.48, 6.03, 33.92], [3.06, 0.17, 33.02], [5.25, 1.14, 32.95], [1.11, 0.18, 31.52], [5.26, 5.62, 31.48], [5.88, 1.78, 30.61], [0.48, 4.05, 30.57], [1.45, 1.77, 29.14], [0.5, 6.02, 29.06], [3.07, 0.17, 28.17], [5.28, 1.15, 28.21], [1.12, 0.21, 26.72], [5.23, 5.63, 26.65], [5.92, 1.88, 25.97], [0.52, 4.06, 25.83], [4.28, 3.44, 36.21], [2.11, 2.42, 36.22], [2.68, 5.01, 35.53], [3.71, 0.78, 35.34], [4.64, 5.01, 33.87], [3.68, 2.8, 33.92], [6.26, 3.4, 33.02], [2.05, 4.37, 32.95], [4.31, 3.41, 31.52], [2.06, 2.39, 31.48], [2.67, 5.01, 30.61], [3.68, 0.82, 30.57], [4.63, 5.02, 29.14], [3.67, 2.8, 29.1], [6.28, 3.42, 28.2], [2.05, 4.37, 28.18], [4.28, 3.46, 26.8], [2.07, 2.41, 26.56], [2.8, 5.03, 25.62], [3.73, 0.82, 25.85]], "relaxed_positions_A": [[3.2, 3.62, 6.98], [3.2, 1.65, 7.56], [1.6, 4.68, 7.57], [3.2, 6.08, 8.0], [1.6, 4.47, 9.58], [1.6, 2.49, 10.16], [3.2, 5.76, 10.09], [1.6, 0.5, 10.7], [3.2, 5.27, 12.16], [3.2, 3.29, 12.75], [1.6, 0.06, 12.75], [3.2, 1.31, 13.34], [1.6, 6.06, 14.81], [1.6, 4.08, 15.4], [3.2, 0.85, 15.4], [1.6, 2.1, 15.99], [0.0, 0.4, 17.47], [3.2, 4.88, 18.06], [1.6, 1.65, 18.06], [3.2, 2.9, 18.65], [1.61, 1.19, 20.12], [1.61, 5.67, 20.67], [3.21, 2.45, 20.7], [1.6, 3.69, 21.27], [6.4, 1.97, 22.76], [6.08, 0.17, 24.18], [1.56, 3.23, 23.27], [3.15, 4.51, 24.01], [6.4, 3.62, 6.98], [6.4, 1.65, 7.56], [4.8, 4.68, 7.57], [0.0, 6.08, 8.0], [4.8, 4.47, 9.58], [4.8, 2.49, 10.16], [6.4, 5.76, 10.09], [4.8, 0.5, 10.7], [6.4, 5.27, 12.16], [6.4, 3.29, 12.75], [4.8, 0.06, 12.75], [6.4, 1.31, 13.34], [4.8, 6.06, 14.81], [4.8, 4.08, 15.4], [6.4, 0.85, 15.4], [4.8, 2.1, 15.99], [3.2, 0.4, 17.47], [6.4, 4.88, 18.06], [4.8, 1.65, 18.06], [6.4, 2.9, 18.65], [4.8, 1.19, 20.11], [4.81, 5.66, 20.7], [6.39, 2.41, 20.72], [4.81, 3.69, 21.33], [3.21, 2.07, 22.74], [3.22, 0.03, 23.13], [4.87, 3.26, 23.38], [0.03, 4.5, 23.68], [1.04, 0.18, 36.24], [5.27, 5.62, 36.25], [5.84, 1.75, 35.56], [0.48, 3.98, 35.36], [1.4, 1.74, 33.9], [0.44, 6.0, 33.94], [3.02, 0.14, 33.04], [5.21, 1.11, 32.97], [1.07, 0.15, 31.54], [5.22, 5.59, 31.5], [5.84, 1.75, 30.63], [0.44, 4.01, 30.58], [1.42, 1.75, 29.14], [0.47, 5.99, 29.07], [3.04, 0.16, 28.18], [5.25, 1.13, 28.21], [1.12, 0.17, 26.72], [5.22, 5.61, 26.64], [5.91, 1.85, 25.99], [0.5, 4.01, 25.8], [4.24, 3.41, 36.24], [2.07, 2.39, 36.25], [2.64, 4.98, 35.56], [3.67, 0.75, 35.36], [4.6, 4.97, 33.9], [3.64, 2.77, 33.94], [6.22, 3.37, 33.04], [2.02, 4.34, 32.97], [4.27, 3.38, 31.54], [2.02, 2.36, 31.5], [2.64, 4.98, 30.62], [3.65, 0.77, 30.59], [4.59, 5.0, 29.12], [3.64, 2.77, 29.1], [6.26, 3.4, 28.21], [2.03, 4.34, 28.15], [4.28, 3.43, 26.78], [2.07, 2.37, 26.57], [2.77, 5.01, 25.64], [3.72, 0.79, 25.8]], "largest_force_eV_per_A": 0.047}, "run_times": ["structure search with the learned potential PET-MAD and D3 (96 atoms): 152 s on 16 vCPUs (AMD EPYC).", "r²SCAN+rVV10 potentials and edges of a bulk crystal in our DFT code (4 atoms): 5 s on 16 vCPUs (AMD EPYC).", "HSE06 band edges of a bulk crystal in our DFT code (4 atoms): 9 s on 16 vCPUs (AMD EPYC).", "r²SCAN+rVV10 relaxation of a slab in our DFT code, 3 runs (40 to 96 atoms): 86 to 492 s each on 16 vCPUs (AMD EPYC).", "r²SCAN+rVV10 single point of a slab in our DFT code, 3 runs (40 to 96 atoms): 31 to 203 s each on 16 vCPUs (AMD EPYC)."]}